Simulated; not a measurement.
{"material": "R-3m SrZrN₂(10-14) on Cmc2₁ Ag₂GeS₃(100)", "family": "junctions of semiconductors and insulators", "design": {"substrate": "Ag2GeS3", "film": "SrZrN2", "fit": 1}, "method": "One abrupt interface between two stoichiometric slabs in vacuum, at 0 K, with the film strained to the substrate. Indices are on the axes of each space group's standard setting. Each crystal was relaxed beforehand in r²SCAN+rVV10 in VASP. The learned potential PET-MAD ranked its faces and endings, and with D3 chose the arrangement, and but for magnetic metals and some other magnets set the film's thinning and inner displacements and each slab's far face, which DFT holds as they are. r²SCAN+rVV10 in our DFT code (PAW, 480 eV, dipole correction) relaxed up to 6 Å on each side of the interface, and the same atoms of each slab alone, for up to three pairs of endings. The values are those of the pair with the highest work of separation less the cost of its two cuts, which is the potential's less what the bare slabs gain in DFT. Band edges are those of the unstrained bulk crystals in HSE06, plus any spin–orbit shift, lined up by the atoms' potentials in each slab's middle, and followed to the interface along any field there. The spin–orbit shifts of Ag₂GeS₃ and SrZrN₂ are from r²SCAN in VASP. A bare slab's levels follow its field only until a band edge reaches the Fermi level, but the dipole follows it all the way, as the joined cell's levels do.", "check_against_measurements": {"summary": "The valence offsets were compared with published measurements on 103 pairs, whatever face was measured, and the conduction offsets on 40, many of them derived from measured gaps. They were 0.91 and 0.93 eV off (root mean square). Half of the valence offsets were within 0.38 eV, but 19 missed by over 1 eV, and the worst by 3.9 eV. Sorted afterwards, those with a face that is said to be made neutral by a partly filled plane, or with a warning of a field, did no better than predicting no change, and those with a gap of over 6 eV were about 1.2 eV off. The work and the dipole are unchecked. About a fifth of the library was added after this comparison: most of its magnets, ordered alloys and semimetals, every crystal of over 24 atoms, and those with Pr, Nd or a noble gas.", "properties": {"valence offset": {"bar": "missed, with a mean error in a change of 0.92 eV, against a bar of 0.35 and 1.76 for predicting no change", "least_change_taken_as_resolved": "0.95 eV"}, "conduction offset": {"bar": "missed, with a mean error in a change of 0.70 eV, against a bar of 0.35 and 1.42 for predicting no change", "least_change_taken_as_resolved": "0.95 eV"}}}, "known_limit": "Our DFT code often warns that a k-mesh, which is shifted off Γ, lacks the crystal's symmetry. For 107 bulk crystals with that warning, the HSE06 gaps were within 0.1 eV of VASP's. Its effect on the slabs is untested.", "warnings": ["Nothing tests how far the two crystals would react in time, or whether this interface could be grown. Other faces, endings or oxygen contents can give very different values."], "caution": "Some of these results are doubtful; see the notes after them.", "substrate": {"formula": "Ag2GeS3", "space_group": "Cmc2_1", "lattice_lengths_A": [11.71, 6.995, 6.43], "face": "(100)", "cells_in_the_ending": 1, "outer_planes_before_relaxing": "Ag₂S₂, Ge₂S₂ at 1.8 Å", "on_the_relaxed_bare_face": "each element's outermost atom lies at a depth of 0.0 Å for S, 0.7 Å for Ag and 1.9 Å for Ge", "hse06_gap_eV": 1.62, "r2scan_rvv10_gap_without_spin_orbit_coupling_eV": 0.92, "spin_orbit_coupling_included": true, "bare_ionisation_energy_eV": 6.19, "bare_electron_affinity_eV": 4.57}, "film": {"formula": "SrZrN2", "space_group": "R-3m", "lattice_lengths_A": [3.37, 3.37, 17.731], "face": "(10-14)", "cells_in_the_ending": 1, "outer_planes_before_relaxing": "SrZrN, N at 0.3 Å, SrZrN at 2.5 Å, N at 2.8 Å", "on_the_relaxed_bare_face": "each element's outermost atom lies at a depth of 0.0 Å for Sr, 0.3 Å for N and 0.5 Å for Zr", "note": "The lattice lengths are the unstrained crystal's, and the bare levels the strained film's.", "hse06_gap_eV": 1.15, "r2scan_rvv10_gap_without_spin_orbit_coupling_eV": 0.6, "spin_orbit_coupling_included": true, "bare_ionisation_energy_eV": null, "bare_electron_affinity_eV": null}, "fit": "2 cells of SrZrN₂(10-14) on 1 of Ag₂GeS₃(100), with [1-210] along [001], in 45.0 Å² and 128 atoms; the film is strained by −1.1% and −4.6% in the plane and +1.6% along its normal", "values": {"valence_offset_eV": 1.06, "conduction_offset_eV": 0.58, "work_of_separation_J_per_m2": 0.89, "shortest_distance_across_A": 2.21, "interface_dipole_eV": -1.97, "alignment": "staggered (type II), with the lower conduction edge in Ag₂GeS₃ and the higher valence edge in SrZrN₂"}, "standard_errors": {"valence_offset_eV": 0.2, "conduction_offset_eV": 0.2, "interface_dipole_eV": 0.2}, "definitions": {"valence_offset_eV": "The film's valence edge less the substrate's.", "conduction_offset_eV": "The film's conduction edge less the substrate's.", "work_of_separation_J_per_m2": "The energy to part the interface into two relaxed slabs, with the film still strained.", "shortest_distance_across_A": "The shortest distance between an atom of the substrate and one of the film.", "interface_dipole_eV": "How far joining raises the film's levels against the substrate's, from where a common vacuum level puts them.", "standard_errors": "Rough allowances for tied endings, a field in a slab, charge in r²SCAN's bands or a semimetal's gap on the k-mesh. They aren't statistical, and leave out the method's own error."}, "search": ["the learned potential PET-MAD, with D3's dispersion, relaxed 32 placings, and has a work of separation of 1.01 J/m² for this one", "Ag₂GeS₃ ends, before relaxing and in one cell of its face, in Ag₂S₂, Ge₂S₂ at 1.8 Å", "SrZrN₂ ends, before relaxing and in one cell of its face, in SrZrN, N at 0.3 Å, SrZrN at 2.5 Å, N at 2.8 Å"], "other_endings": [], "bonding": "shortest distance across 2.21 Å (N–Ag, the film's atom first); contacts within 1.17 times their covalent radii and 0.7 Å of both atoms' shortest: N–Ag 2.2 per nm² at 2.21 Å, Sr–S 8.9 per nm² at 3.25–3.31 Å, Zr–Ag 2.2 per nm² at 3.33 Å, Sr–Ag 2.2 per nm² at 3.85 Å", "structure": {"cell_A": [[6.43, 0.0, 0.0], [0.0, 6.995, 0.0], [0.0, 0.0, 60.48]], "symbols": "S S Ag Ag Ge Ge S S Ag Ag S S S S Ag Ag Ge Ge S S Ag Ag S S S S Ag Ag Ge Ge S S Ag Ag S S S S Ag Ag Ge Ge S S Ag Ag S S N Sr Zr N N Sr Zr N N Sr Zr N N Sr Zr N N Sr Zr N N Sr Zr N N Sr Zr N N Sr Zr N N Sr Zr N N Sr Zr N N Sr Zr N N Sr Zr N N Sr Zr N N Sr Zr N N Sr Zr N N Sr Zr N N Sr Zr N N Sr Zr N N Sr Zr N N Sr Zr N", "substrate_atoms": 48, "positions_from_the_learned_potential_A": [[0.73, 2.04, 6.92], [3.94, 4.96, 6.91], [3.02, 2.77, 7.56], [6.22, 4.23, 7.56], [3.42, 5.89, 8.79], [0.21, 1.11, 8.8], [1.1, 6.01, 8.86], [4.32, 0.99, 8.87], [0.01, 4.48, 10.65], [3.22, 2.52, 10.64], [3.96, 4.89, 10.66], [0.74, 2.11, 10.66], [0.72, 5.64, 12.83], [3.93, 1.36, 12.83], [3.21, 5.96, 12.88], [6.42, 1.04, 12.88], [3.4, 2.38, 14.68], [0.18, 4.62, 14.68], [1.06, 2.51, 14.68], [4.28, 4.49, 14.68], [6.42, 1.04, 16.48], [3.21, 5.96, 16.48], [3.93, 1.36, 16.52], [0.72, 5.64, 16.52], [0.72, 2.14, 18.69], [3.93, 4.86, 18.69], [3.21, 2.46, 18.73], [6.42, 4.53, 18.73], [3.4, 5.87, 20.53], [0.18, 1.12, 20.53], [1.06, 6.01, 20.53], [4.28, 0.99, 20.53], [6.42, 4.53, 22.33], [3.21, 2.46, 22.33], [3.93, 4.86, 22.38], [0.72, 2.14, 22.38], [0.81, 5.64, 24.5], [4.05, 1.54, 24.61], [3.3, 6.17, 24.44], [0.1, 1.03, 24.62], [3.4, 2.58, 26.4], [0.21, 4.69, 26.35], [1.06, 2.55, 26.47], [4.25, 4.74, 26.44], [6.19, 0.75, 27.87], [3.79, 5.92, 28.65], [3.94, 1.77, 28.39], [0.8, 5.54, 28.3], [5.53, 1.97, 53.3], [3.93, 4.0, 53.57], [3.92, 0.5, 53.09], [5.53, 5.94, 53.08], [3.92, 0.4, 50.98], [5.53, 2.41, 50.82], [5.53, 5.8, 50.84], [3.92, 4.34, 50.67], [5.53, 5.81, 48.55], [3.92, 0.79, 48.38], [3.92, 4.28, 48.36], [5.53, 2.76, 48.21], [3.92, 4.22, 46.07], [5.53, 6.2, 45.9], [5.53, 2.69, 45.88], [3.92, 1.17, 45.73], [5.53, 2.64, 43.6], [3.92, 4.61, 43.42], [3.92, 1.1, 43.41], [5.53, 6.58, 43.25], [3.92, 1.05, 41.12], [5.53, 3.02, 40.94], [5.53, 6.51, 40.93], [3.92, 5.0, 40.78], [5.53, 6.46, 38.64], [3.92, 1.44, 38.47], [3.92, 4.93, 38.45], [5.53, 3.41, 38.3], [3.92, 4.87, 36.16], [5.53, 6.84, 35.99], [5.53, 3.34, 35.97], [3.92, 1.82, 35.82], [5.54, 3.28, 33.75], [3.92, 5.18, 33.39], [3.92, 1.82, 33.48], [5.53, 0.24, 33.36], [3.94, 1.73, 31.36], [2.31, 3.61, 30.51], [2.28, 0.18, 31.25], [3.92, 5.67, 30.87], [2.31, 1.97, 53.3], [0.71, 4.0, 53.57], [0.7, 0.5, 53.09], [2.32, 5.94, 53.08], [0.71, 0.4, 50.98], [2.32, 2.41, 50.82], [2.31, 5.8, 50.84], [0.71, 4.34, 50.67], [2.32, 5.81, 48.55], [0.71, 0.79, 48.38], [0.71, 4.28, 48.36], [2.32, 2.76, 48.21], [0.71, 4.22, 46.07], [2.32, 6.2, 45.9], [2.31, 2.69, 45.88], [0.71, 1.17, 45.73], [2.32, 2.64, 43.6], [0.71, 4.61, 43.42], [0.71, 1.1, 43.41], [2.32, 6.58, 43.25], [0.71, 1.05, 41.12], [2.32, 3.02, 40.94], [2.31, 6.51, 40.93], [0.71, 5.0, 40.78], [2.32, 6.46, 38.64], [0.71, 1.44, 38.47], [0.71, 4.93, 38.45], [2.32, 3.41, 38.3], [0.71, 4.87, 36.16], [2.32, 6.84, 35.99], [2.31, 3.34, 35.97], [0.71, 1.82, 35.82], [2.3, 3.28, 33.74], [0.71, 5.23, 33.53], [0.71, 1.85, 33.51], [2.32, 0.24, 33.36], [0.71, 1.71, 31.24], [5.56, 3.66, 30.44], [5.56, 0.19, 31.25], [0.71, 5.7, 31.17]], "relaxed_positions_A": [[0.73, 2.04, 6.92], [3.94, 4.96, 6.91], [3.02, 2.77, 7.56], [6.22, 4.23, 7.56], [3.42, 5.89, 8.79], [0.21, 1.11, 8.8], [1.1, 6.01, 8.86], [4.32, 0.99, 8.87], [0.01, 4.48, 10.65], [3.22, 2.52, 10.64], [3.96, 4.89, 10.66], [0.74, 2.11, 10.66], [0.72, 5.64, 12.83], [3.93, 1.36, 12.83], [3.21, 5.96, 12.88], [6.42, 1.04, 12.88], [3.4, 2.38, 14.68], [0.18, 4.62, 14.68], [1.06, 2.51, 14.68], [4.28, 4.49, 14.68], [6.42, 1.04, 16.48], [3.21, 5.96, 16.48], [3.93, 1.36, 16.52], [0.72, 5.64, 16.52], [0.72, 2.14, 18.69], [3.93, 4.86, 18.69], [3.21, 2.46, 18.73], [6.42, 4.53, 18.73], [3.4, 5.87, 20.53], [0.18, 1.12, 20.53], [1.06, 6.01, 20.53], [4.28, 0.99, 20.53], [6.42, 4.53, 22.33], [3.21, 2.46, 22.33], [3.93, 4.86, 22.38], [0.72, 2.14, 22.38], [0.77, 5.64, 24.49], [4.0, 1.52, 24.59], [3.26, 6.12, 24.5], [0.06, 1.04, 24.63], [3.4, 2.56, 26.41], [0.22, 4.68, 26.37], [1.04, 2.52, 26.46], [4.25, 4.71, 26.43], [6.19, 0.76, 28.04], [3.84, 5.9, 28.67], [3.89, 1.74, 28.4], [0.76, 5.49, 28.34], [5.55, 1.97, 53.3], [3.94, 4.0, 53.56], [3.94, 0.51, 53.08], [5.55, 5.94, 53.08], [3.94, 0.4, 50.98], [5.55, 2.41, 50.82], [5.55, 5.81, 50.84], [3.94, 4.35, 50.67], [5.55, 5.81, 48.54], [3.94, 0.79, 48.37], [3.94, 4.28, 48.36], [5.55, 2.76, 48.2], [3.94, 4.23, 46.07], [5.55, 6.2, 45.89], [5.55, 2.69, 45.88], [3.94, 1.18, 45.73], [5.55, 2.64, 43.59], [3.94, 4.61, 43.42], [3.94, 1.11, 43.4], [5.55, 6.59, 43.25], [3.94, 1.06, 41.11], [5.55, 3.03, 40.94], [5.55, 6.52, 40.92], [3.94, 5.0, 40.77], [5.55, 6.46, 38.64], [3.94, 1.44, 38.46], [3.94, 4.93, 38.45], [5.55, 3.41, 38.29], [3.94, 4.88, 36.16], [5.55, 6.85, 35.98], [5.55, 3.34, 35.97], [3.94, 1.83, 35.82], [5.56, 3.28, 33.71], [3.94, 5.18, 33.42], [3.94, 1.83, 33.48], [5.55, 0.24, 33.35], [3.96, 1.71, 31.33], [2.32, 3.6, 30.56], [2.3, 0.17, 31.25], [3.95, 5.67, 30.86], [2.33, 1.97, 53.3], [0.73, 4.0, 53.56], [0.72, 0.51, 53.08], [2.33, 5.94, 53.08], [0.72, 0.4, 50.98], [2.33, 2.41, 50.82], [2.33, 5.81, 50.84], [0.73, 4.35, 50.67], [2.33, 5.81, 48.54], [0.73, 0.79, 48.37], [0.72, 4.28, 48.36], [2.34, 2.76, 48.2], [0.73, 4.23, 46.07], [2.33, 6.2, 45.89], [2.33, 2.69, 45.88], [0.73, 1.18, 45.73], [2.33, 2.64, 43.59], [0.73, 4.61, 43.42], [0.72, 1.11, 43.4], [2.34, 6.59, 43.25], [0.73, 1.06, 41.11], [2.33, 3.03, 40.94], [2.33, 6.52, 40.92], [0.73, 5.0, 40.77], [2.33, 6.46, 38.64], [0.73, 1.44, 38.46], [0.72, 4.93, 38.45], [2.34, 3.41, 38.29], [0.73, 4.88, 36.16], [2.33, 6.85, 35.98], [2.33, 3.34, 35.97], [0.73, 1.83, 35.82], [2.32, 3.27, 33.7], [0.73, 5.21, 33.51], [0.73, 1.85, 33.53], [2.34, 0.24, 33.34], [0.72, 1.68, 31.19], [5.57, 3.64, 30.51], [5.57, 0.18, 31.26], [0.74, 5.68, 31.13]], "largest_force_eV_per_A": 0.034}, "notes_on_the_results": {"warnings": ["The slab of SrZrN₂ carries a field, by which its levels are put 0.35 eV lower at the interface than in its middle. The values are less sure for that.", "In r²SCAN's narrower gaps the two crystals' bands overlap, so charge that passes between them may make the offsets too small."], "why_null": "Values of bare_ionisation_energy_eV and bare_electron_affinity_eV that aren't known to be sound are left out."}, "run_times": ["structure search with the learned potential PET-MAD and D3 (128 atoms): 149 s on 16 vCPUs (AMD EPYC).", "r²SCAN+rVV10 potentials and edges of a bulk crystal in our DFT code, 2 runs (4 to 12 atoms): 5 to 7 s each on 16 vCPUs (AMD EPYC).", "HSE06 band edges of a bulk crystal in our DFT code, 2 runs (4 to 12 atoms): 13 to 14 s each on 16 vCPUs (AMD EPYC).", "r²SCAN+rVV10 relaxation of a slab in our DFT code, 3 runs (48 to 128 atoms): 56 to 1,663 s each on 16 vCPUs (Intel Xeon).", "r²SCAN+rVV10 single point of a slab in our DFT code, 3 runs (48 to 128 atoms): 32 to 960 s each on 16 vCPUs (Intel Xeon).", "HSE06 band edges of Ag₂GeS₃, at listed points and over the zone, in our DFT code (12 atoms): 29 s on 16 vCPUs (AMD EPYC).", "HSE06 band edges of SrZrN₂, at listed points and over the zone, in our DFT code (4 atoms): 11 s on 16 vCPUs (AMD EPYC)."]}